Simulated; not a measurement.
{"formula": "BaGdSi4N7", "space_group": "P6_3mc", "property": "magnetic ordering temperature, exchange couplings and magnons", "method": {"name": "r²SCAN fit to collinear orders' energies, with a classical Monte Carlo", "program": "The DFT code and UppASD 6.0.2", "known_error": "Our tests had too few crystals with such spins to give its error."}, "notes": ["These values belong to the calculated collinear order, which may well not be the real one, and another order would have others.", "The couplings are from the energies of collinear orders, with the relaxed crystal held. 10 runs were made, in cells of up to 52 atoms. The k-meshes have 16 to 48 points.", "The model leaves out anisotropy, which can hold a collinear order against a small gain.", "The Curie–Weiss temperature is much rougher than an ordering temperature, and can have the wrong sign where couplings compete.", "A coupling's neighbours are the number of such pairs that an atom of its first site has, on average.", "With the same couplings, quantum spins S would have mean-field and Curie–Weiss temperatures (S + 1)/S times as large as these classical ones.", "The model leaves out the spins' dipolar energy, which matters where they order at a few kelvin.", "The remaining notes are on the crystal's structure and ground state.", "The gap in r²SCAN is typically 20 to 30% too narrow, by our tests.", "r²SCAN can choose the wrong magnetic order, or give one to a crystal that really has none."], "caution": "Some of these results are doubtful; see the notes after them.", "values": {"curie_temperature_K": null, "mean_field_temperature_K": null, "curie_weiss_temperature_K": -1.1, "model_keeps_the_order": false, "magnon_bandwidth_meV": null, "mean_spins_with_what_they_induce_μB": {"Gd": 7.0}, "chief_couplings": [{"pair": "Gd–Gd", "distance_Å": 6.08, "neighbours": 6, "J_meV": -0.04}, {"pair": "Gd–Gd", "distance_Å": 6.08, "neighbours": 6, "J_meV": 0.0}, {"pair": "Gd–Gd", "distance_Å": 8.6, "neighbours": 6, "J_meV": 0.0}]}, "structure": {"cell": {"a": 6.088, "c": 9.919}, "sites": [["Ba", "2b", "1/3", "2/3", 0], ["Gd", "2b", "1/3", "2/3", 0.373], ["Si", "2a", 0, 0, 0.452], ["Si", "6c", 0.1743, 0.8257, 0.6828], ["N", "2a", 0, 0, 0.2613], ["N", "6c", 0.1513, 0.8487, 0.5121], ["N", "6c", 0.4864, 0.5136, 0.7339]], "relaxed_in": "r²SCAN", "starting_structure": "a guess, made by putting other elements into another crystal's structure, and relaxing or resizing it with learned potentials"}, "ground_state": {"method": "r²SCAN", "program": "dft", "energy_above_hull_meV_per_atom": 10, "magnetic_order": "ferromagnetic", "kind_of_order_is_decided_in_this_method": false}, "notes_on_the_results": {"notes": ["They are fitted to E = −Σ J e·e over pairs of unit vectors, so a positive J favours parallel spins. There are 3 couplings, out to 8.6 Å, which take in those of longer bonds. The fit misses the energies by 0.00 meV per spin, where those energies span 0.18 meV per spin. One of the orders lies 0.18 meV per spin below the calculated order.", "All of one atom's couplings add up to: Gd −0.27 meV.", "Cooled in UppASD, the model ends in a spiral or canted state, 0.20 meV per spin below this order. In that state the Gd–Gd pairs at 6.08 Å that are parallel in this order have a mean cosine of −0.25, and the Gd–Gd pairs at 8.60 Å that are parallel in this order have a mean cosine of 0.00.", "In a classical Monte Carlo (UppASD) the cooled state orders at 0.08 K, against 0.50 K in mean field. Since that state isn't the collinear order that was calculated, neither of its temperatures is given as a value. In two directions or three the order has next to no stiffness against a slow twist, since its couplings are weak there, or cancel. The Monte Carlo's figure then rests on what little holds the order together, and on the shape of the sample that was simulated, so it isn't given as a value. Whether and where the real crystal orders would also depend on quantum fluctuations and on the anisotropy, which is left out.", "The remaining notes are on the crystal's structure and ground state.", "The magnetic order is undecided, since the lowest states are too close to rank with confidence.", "The gap depends on the order: in r²SCAN and on the same k-points, another state, with opposed spins and no net moment, has a gap that is 0.07 eV wider."]}, "run_times": {"this_property": ["r²SCAN single point, 2 runs (26 atoms, 48 k-points, spin-polarised): 22 to 23 s each on 4 vCPUs (Intel Xeon).", "r²SCAN single point, 8 runs (52 atoms, spin-polarised): from 8 s to 24 s (both of those: 16 k-points) on 16 vCPUs, summing to 2.1 min.", "UppASD, classical Heisenberg Monte Carlo temperature scan with the model's ground state (2 spins and 18 couplings per cell, supercells of some thousands of spins): 26 s on 16 vCPUs (AMD EPYC).", "Together these used 44 vCPU-minutes."]}}